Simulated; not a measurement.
{"formula": "Ca3Si9B36C", "space_group": "R3m", "property": "lattice thermal conductivity", "of": {"temperature_K": 600}, "method": {"name": "the phonons' Boltzmann equation with three-phonon, four-phonon and isotope scattering, and wave-like tunnelling between branches, on forces from r²SCAN", "program": "The DFT code, phono3py 4.13 and FourPhonon 1.3, with our own scripts for the force constants", "known_error": "In our test of r²SCAN near 300 K on 44 crystals that are bonded in three dimensions, it lay typically 13% above single crystals' measured values and 50% above polycrystals', and one in ten was off by a factor of 2."}, "notes": ["The conductivity is a mean over directions, for the perfect lattice as it is at 0 K, whether or not that survives to this temperature.", "The force constants were fitted to the forces in 48 randomly displaced supercells, with Born charges found by perturbation theory with r²SCAN.", "The strongest bonds set the cubic forces' share, which says little of a loosely held atom.", "The carriers' medians are weighted by the heat that each mode carries, and that of the free path needn't be the product of the other two. These medians follow whichever modes still carry the heat, so more scattering can raise them.", "Branches are counted from the lowest at each wavevector.", "The phonons' mesh has 225 wavevectors, and a listed mode's share of the heat is that of all its equivalent wavevectors together. The modes nearest Γ also stand for the longer waves that the mesh misses, so their shares, and those of the lowest frequencies, depend on the mesh.", "Tunnelling between branches is in the conductivity, and is left out of the shares of the heat and of the medians.", "The crystal is taken as perfectly ordered, and any mixing of its elements on one kind of site, as in a solid solution, would usually lower the conductivity, and greatly if their masses differ widely.", "Wavevectors q are in the reciprocal axes of the conventional cell.", "The remaining notes are on the crystal's structure and ground state.", "The gap in r²SCAN is typically 20 to 30% too narrow, by our tests."], "values": {"conductivity_W_per_m_K": 15, "conductivity_by_axis_W_per_m_K": {"a": 15, "b": 15, "c": 14}, "isotopically_pure_conductivity_W_per_m_K": 15, "conductivity_in_100_nm_grains_W_per_m_K": 6.9, "conductivity_by_axis_within_one_100_nm_grain_W_per_m_K": {"a": 7.1, "b": 7.1, "c": 6.6}, "frequency_below_which_heat_is_carried_in_100_nm_grains_cm-1": {"50%": 128, "90%": 314}, "percent_of_heat_by_the_lowest_three_branches_in_100_nm_grains": 69, "lattice_thermal_diffusivity_mm2_per_s": 4.3, "isochoric_heat_capacity_MJ_per_m3_K": 3.4, "heat_carriers": {"median_free_path_nm": 150, "median_speed_km_per_s": 6.9, "median_lifetime_ps": 20, "percent_of_heat_capacity_that_carries_half_the_heat": 0.22}, "frequency_below_which_heat_is_carried_cm-1": {"50%": 106, "90%": 264}, "percent_of_heat_by_frequency_cm-1": {"0 to 100": 46, "100 to 150": 34, "150 to 200": 6, "200 to 250": 3, "250 to 300": 6, "300 to 350": 3, "over 350": 3}, "percent_of_heat_by_branch": {"1": 29, "2": 28, "3": 28, "4": 0, "5": 0, "6": 0, "7 to 147": 15}, "modes_that_carry_the_most_heat": [{"branch": 3, "at": "q = (1/5, 0, 0)", "equivalent_wavevectors": 6, "frequency_cm-1": 94, "speed_km_per_s": 12, "lifetime_ps": 22, "percent_of_heat": 9.3}, {"branch": 1, "at": "q = (1/5, 0, 0)", "equivalent_wavevectors": 6, "frequency_cm-1": 55, "speed_km_per_s": 7.2, "lifetime_ps": 39, "percent_of_heat": 6.0}, {"branch": 2, "at": "q = (1/5, 0, 0)", "equivalent_wavevectors": 6, "frequency_cm-1": 61, "speed_km_per_s": 7.7, "lifetime_ps": 32, "percent_of_heat": 5.7}, {"branch": 3, "at": "q = (1/5, 0, 1/3)", "equivalent_wavevectors": 6, "frequency_cm-1": 113, "speed_km_per_s": 10, "lifetime_ps": 20, "percent_of_heat": 5.3}, {"branch": 3, "at": "q = (0, 1/5, 1/3)", "equivalent_wavevectors": 6, "frequency_cm-1": 120, "speed_km_per_s": 11, "lifetime_ps": 14, "percent_of_heat": 4.4}, {"branch": 3, "at": "q = (0, 0, 1/3)", "equivalent_wavevectors": 2, "frequency_cm-1": 80, "speed_km_per_s": 12, "lifetime_ps": 35, "percent_of_heat": 4.3}, {"branch": 2, "at": "q = (0, 1/5, 1/3)", "equivalent_wavevectors": 6, "frequency_cm-1": 78, "speed_km_per_s": 7.4, "lifetime_ps": 29, "percent_of_heat": 3.9}, {"branch": 1, "at": "q = (1/5, 0, 1/3)", "equivalent_wavevectors": 6, "frequency_cm-1": 80, "speed_km_per_s": 7.4, "lifetime_ps": 25, "percent_of_heat": 3.4}], "heat_capacity_weighted_anharmonic_linewidth_percent_of_frequency": 0.82, "cubic_forces_at_classical_thermal_displacements_percent_of_harmonic": 17, "four_phonon_percent_of_heat_carrying_phonons_scattering": 4, "tunnelling_percent_of_conductivity": 5}, "structure": {"cell": {"a": 10.146, "c": 16.558}, "sites": [["Ca", "9b", 0.1661, 0.8339, 0], ["Si", "3a", 0, 0, 0.0945], ["Si", "3a", 0, 0, 0.2364], ["Si", "3a", 0, 0, 0.7116], ["Si", "9b", 0.1325, 0.8675, 0.2728], ["Si", "9b", 0.1999, 0.8001, 0.7288], ["B", "9b", 0.0858, 0.9142, 0.5632], ["B", "9b", 0.1432, 0.8568, 0.3982], ["B", "9b", 0.1855, 0.8145, 0.6034], ["B", "9b", 0.2366, 0.7634, 0.4367], ["B", "18c", 0.0007, 0.1783, 0.8642], ["B", "18c", 0.0069, 0.2952, 0.5518], ["B", "18c", 0.0393, 0.3631, 0.4505], ["B", "18c", 0.1603, 0.4908, 0.1356], ["C", "3a", 0, 0, 0.6006]], "relaxed_in": "r²SCAN", "starting_structure": "a guess, made by putting other elements into another crystal's structure, and relaxing or resizing it with learned potentials"}, "ground_state": {"method": "r²SCAN", "program": "dft", "energy_above_hull_meV_per_atom": 0, "magnetic_order": "none"}, "notes_on_the_results": {"notes": ["The conductivity would be 4% higher without four-phonon scattering, and unchanged in the relaxation-time approximation.", "Our own correction for the longest sound waves, which phono3py's mesh samples poorly, gives 20% of the conductivity.", "The grains' walls are taken to scatter every phonon. The conductivity in grains includes 0.73 W/(m K) of tunnelling, which was calculated again with the walls' scattering added to the modes' widths. The values by axis within one grain include tunnelling.", "Tunnelling isn't calculated again for the mean values without four-phonon scattering and with one isotope of each element, but is held at 0.73 W/(m K).", "By the fitted force constants, the lowest optical mode at Γ is 171 cm⁻¹, moving the atoms mostly perpendicular to c, with 84% of its kinetic energy on Ca and 12% on Si; and the lowest mode of the waves that double the cell, at q = (0, 1/2, 1), is 138 cm⁻¹, moving the atoms mostly perpendicular to c, with 63% of its kinetic energy on Ca, 22% on B and 15% on Si. A mode can be low because its atoms are heavy, so these shares needn't show which atom is held most loosely.", "A separate calculation of its harmonic spectrum, by frozen waves, found no imaginary mode at its own wavevectors."]}, "run_times": {"this_property": ["Drawing of randomly displaced supercells: 6 s on 4 vCPUs (Intel Xeon).", "r²SCAN single point, 52 runs: from 9 s (147 atoms, 4 k-points) to 1.9 min (245 atoms, 12 k-points) on 16 vCPUs, summing to 22 min.", "r²SCAN DFPT permittivity and Born charges with their ground state (49 atoms, 50 k-points, further k-points of its own for the field's response): 77 s on 16 vCPUs (Intel Xeon).", "phono3py and FourPhonon, phonon Boltzmann transport with three-phonon scattering and randomly sampled four-phonon processes, after a fit of force constants to given forces (49 atoms, 225 three-phonon q-points): 20 min on 16 vCPUs (Intel Xeon).", "Together these used 11 vCPU-hours."]}}